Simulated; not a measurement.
{"formula": "Ba3Zn5Sc2O11", "space_group": "F-43m", "property": "Bader charges", "method": {"name": "r²SCAN, with Bader's analysis of the density", "program": "our DFT code", "known_error": "In our tests on over 100 crystals, our DFT code's and VASP's mean charges of an element differed by 0.01 e in the median, and by about 0.3 e at most, in perchlorates, where our DFT code's match a calculation with all the electrons."}, "notes": ["Sites are numbered by element in the order of the structure's list, and are given only where an element's atoms differ by 0.05 e or more.", "A Bader charge is not an oxidation state: in a salt it's usually smaller, and in an alloy it also counts how the atoms share the space.", "Our own script averages the atoms' charges, and gives any maximum of the density on a bond between two like atoms of a non-metal or metalloid to those atoms.", "The remaining notes are on the crystal's structure and ground state.", "The gap in r²SCAN is typically 20 to 30% too narrow, by our tests."], "structure": {"cell": {"a": 13.262}, "sites": [["Ba", "24f", 0.2065, 0, 0], ["Zn", "16e", 0.4163, 0.4163, 0.4163], ["Zn", "24g", 0.0804, 0.25, 0.25], ["Sc", "16e", 0.6662, 0.6662, 0.6662], ["O", "4a", 0, 0, 0], ["O", "4b", 0.5, 0.5, 0.5], ["O", "16e", 0.1578, 0.1578, 0.1578], ["O", "16e", 0.8272, 0.8272, 0.8272], ["O", "48h", 0.1656, 0.1656, 0.5055]], "relaxed_in": "r²SCAN", "starting_structure": "a guess, made by putting other elements into another crystal's structure, and relaxing or resizing it with learned potentials"}, "values": {"mean_charges_e": {"Ba": 1.55, "Zn": 1.24, "Sc": 2.09, "O": -1.36}, "charges_of_unlike_sites_e": {"O1": -1.48, "O2": -1.29, "O3": -1.33, "O4": -1.42, "O5": -1.35}, "mean_basin_volumes_Å3": {"Ba": 23.6, "Zn": 10.2, "Sc": 8.4, "O": 13.9}}, "ground_state": {"method": "r²SCAN", "program": "our DFT code", "energy_above_hull_meV_per_atom": 0, "magnetic_order": "none"}, "run_times": {"this_property": ["Our DFT code, r²SCAN single point with Bader charges (42 atoms, 4×4×4 k-mesh): 78 s on 4 vCPUs (AMD EPYC)."]}}